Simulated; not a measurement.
{"property": "wetting of a surface by a metal: the energies of its first pseudomorphic layers", "metal": "V", "substrate": "Mo(110)", "series": ["Whole layers on Mo(110), by the metal", "Whole layers of V, by the substrate"], "slab": "The slab was cut from the bulk crystal, and its lowest 2 atoms are held. Its cell has 8 atoms.", "method": "Plane-wave PAW DFT, with a dipole correction, a 17×15 k-mesh and 0.15 eV of Gaussian smearing, from which the energies are extrapolated to none. r²SCAN+rVV10 (cutoff 450 eV) chose the structures. PBEsol (420 eV), rev-vdW-DF2 (420 eV) and RPBE (420 eV) relaxed those again wherever they give a value, with no wider search. Each of these has its own lattice constant. In the DFT code each final energy had a search for lower electronic states with collinear spins, which doesn't try every magnetic order. There is no spin–orbit, zero-point or thermal term, and no vibrations were calculated. The free atom is in each method's lowest state, which needn't be the real atom's.", "search": "Each layer has one atom in the face's smallest cell. It was relaxed from each deep hollow of the best stack so far. Each method then relaxed the best again from a shifted start with no symmetry, while the other places may be saddles. The buried layer began as the first, with its atom and the substrate's top one swapped. The face's smallest cell allows nothing with a longer period, such as a slightly denser or looser layer, a dislocation, a ripple, or an alloy or antiferromagnetic order within a layer, any of which could lie lower. The clean face is unreconstructed too, which favours wetting where the real one reconstructs.", "definitions": "A layer's energy is the best stack's with it less the best without it, for each atom, over the unstrained bulk metal. If the first is negative, a whole layer is lower than large islands on this bare surface, so the metal wets it in equilibrium. If it's positive, this pseudomorphic layer alone doesn't wet.", "known_errors": "This method missed our own mark against measurements. In r²SCAN+rVV10 the first layer's sign gave the observed growth in 29 of 35 pairs, and wrongly said 'wets' in 1 and 'does not wet' in 5, while guessing that metals alone are wetted gets 29. Most of the latter misses are cobalt's. Real growth needn't be in equilibrium, and no nitride or carbide was among those pairs. On twelve of their own faces, metals' layers, which should be zero, were within 0.04 eV of it (about 1% of their cohesive energies). The smallest cell can hold a layer that isn't stable. Growing a stack layer by layer can miss a lower one. ", "doubts": ["Some of these results are doubtful; see the notes after them."], "layers'_energies_over_the_bulk_metal_eV": {"layer 1": {"r²SCAN+rVV10": -0.2, "PBEsol": -0.18, "rev-vdW-DF2": -0.18, "RPBE": -0.18}, "layer 2": {"r²SCAN+rVV10": -0.17, "PBEsol": -0.09, "rev-vdW-DF2": -0.1, "RPBE": -0.09}, "layer 3": {"r²SCAN+rVV10": -0.05, "PBEsol": -0.03, "rev-vdW-DF2": -0.03, "RPBE": -0.03}}, "agreement_on_the_sign": {"layer 1": "all 4 methods agree", "layer 2": "all 4 methods agree", "layer 3": "too close to tell, as a value is within 0.04 eV of zero"}, "first_layer's_change_of_the_surface_energy_J_per_m2": {"r²SCAN+rVV10": -0.45, "PBEsol": -0.41, "rev-vdW-DF2": -0.41, "RPBE": -0.4}, "first_layer's_binding_against_free_atoms_eV": {"r²SCAN+rVV10": 5.11, "PBEsol": 6.15, "rev-vdW-DF2": 5.74, "RPBE": 5.01}, "first_layer_buried_under_the_substrate's_top_layer_over_lying_on_it_eV": {"r²SCAN+rVV10": -0.18, "PBEsol": -0.17, "rev-vdW-DF2": -0.17, "RPBE": -0.16}, "free_atom's_unpaired_electrons": {"r²SCAN+rVV10": 5.0, "PBEsol": 5.0, "rev-vdW-DF2": 5.0, "RPBE": 5.0}, "bulk_metal_cohesive_energy_eV": {"r²SCAN+rVV10": 4.91, "PBEsol": 5.97, "rev-vdW-DF2": 5.56, "RPBE": 4.83}, "in_r²SCAN+rVV10": {"surface_cell_ang": [[2.722, 0.0], [1.815, 2.566]], "bulk_metal": "bcc, with a = 2.975 Å", "principal_strains_of_the_layers_percent": {"against its own bcc (110)": [5.7, 5.6]}, "clean_slab": {"work_function_eV": 4.72}, "with 1 layer": {"neighbours_beneath_from_the_first_layer_up": ["2 Mo at 2.53 Å, and straight above Mo at a depth of 4.22 Å"], "bader_charges_from_the_first_layer_up_e": [0.25], "Hirshfeld_moments_from_the_first_layer_up_muB": [0.77], "top_layer's_d_band_centre_within_-10_to_8_eV_of_the_Fermi_level_eV": 0.61, "work_function_eV": 4.49, "atoms_ang": ["Mo 0.000 0.000 2.000", "Mo 0.907 1.283 4.223", "Mo 0.000 0.000 6.449", "Mo 0.907 1.283 8.675", "Mo 0.000 0.000 10.898", "Mo 0.907 1.283 13.123", "Mo 0.000 0.000 15.344", "Mo 0.907 1.283 17.575", "V 1.815 2.567 19.562"]}, "with 2 layers": {"neighbours_beneath_from_the_first_layer_up": ["2 Mo at 2.64 Å and 2 Mo at 3.07 Å, and straight above Mo at a depth of 4.33 Å", "2 V at 2.46 Å, and straight above Mo at a depth of 4.02 Å"], "bader_charges_from_the_first_layer_up_e": [0.32, -0.06], "Hirshfeld_moments_from_the_first_layer_up_muB": [-0.39, 1.86], "top_layer's_d_band_centre_within_-10_to_8_eV_of_the_Fermi_level_eV": 0.67, "work_function_eV": 3.76, "atoms_ang": ["Mo 0.000 0.000 2.000", "Mo 0.907 1.283 4.223", "Mo -0.001 -0.001 6.448", "Mo 0.906 1.281 8.674", "Mo -0.002 -0.003 10.899", "Mo 0.905 1.280 13.123", "Mo -0.003 -0.004 15.346", "Mo 0.904 1.278 17.554", "V 1.811 2.561 19.674", "V 2.718 3.844 21.571"]}, "with 3 layers": {"neighbours_beneath_from_the_first_layer_up": ["2 Mo at 2.60 Å and 2 Mo at 3.04 Å, and straight above Mo at a depth of 4.29 Å", "2 V at 2.54 Å, and straight above Mo at a depth of 4.07 Å", "1 V at 2.45 Å and 1 V at 2.46 Å, and straight above V at a depth of 3.89 Å"], "bader_charges_from_the_first_layer_up_e": [0.29, 0.05, -0.06], "Hirshfeld_moments_from_the_first_layer_up_muB": [-0.17, 0.44, -2.04], "top_layer's_d_band_centre_within_-10_to_8_eV_of_the_Fermi_level_eV": 0.66, "work_function_eV": 3.74, "atoms_ang": ["Mo 0.000 0.000 2.000", "Mo 0.907 1.283 4.223", "Mo 0.000 -0.001 6.448", "Mo 0.908 1.281 8.674", "Mo 0.001 -0.003 10.897", "Mo 0.908 1.279 13.124", "Mo 0.001 -0.005 15.346", "Mo 0.908 1.277 17.560", "V 1.816 2.560 19.633", "V 2.724 3.843 21.632", "V 3.633 5.126 23.518"]}, "with the buried layer": {"top_atoms_ang": ["Mo 0.907 1.284 13.125", "Mo -0.001 0.001 15.336", "V 0.906 1.285 17.450", "Mo 1.813 2.568 19.438"]}}, "notes_on_the_results": {"doubts": ["The program questioned the state or energy of the free atom in PBEsol (fractionally_occupied_shell) and the free atom in rev-vdW-DF2 (fractionally_occupied_shell)."]}, "run_times": ["r²SCAN+rVV10 relaxation of a bulk metal in the DFT code, 2 runs (1 atoms): 9 to 10 s each on 8 vCPUs (AMD EPYC).", "r²SCAN+rVV10 relaxation of a clean slab (8 atoms): 81 s on 16 vCPUs (AMD EPYC).", "r²SCAN+rVV10 relaxation of whole layers, with the search for lower states, in the DFT code, 8 runs (9 to 11 atoms): 201 to 1,065 s each on 8 vCPUs (AMD EPYC).", "r²SCAN+rVV10 relaxation of whole layers from a shifted start, with no symmetry, in the DFT code, 4 runs (9 to 11 atoms): 75 to 200 s each on 8 vCPUs (AMD EPYC).", "PBEsol relaxation of a bulk metal in the DFT code, 2 runs (1 atoms): 7 to 11 s each on 8 vCPUs (AMD EPYC).", "PBEsol relaxation of a clean slab (8 atoms): 17 s on 16 vCPUs (AMD EPYC).", "PBEsol relaxation of whole layers, with the search for lower states, in the DFT code, 4 runs (9 to 11 atoms): 86 to 299 s each on 8 vCPUs (AMD EPYC).", "PBEsol relaxation of whole layers from a shifted start, with no symmetry, in the DFT code, 4 runs (9 to 11 atoms): 38 to 74 s each on 8 vCPUs (AMD EPYC).", "rev-vdW-DF2 relaxation of a bulk metal in the DFT code, 2 runs (1 atoms): 7 to 11 s each on 8 vCPUs (AMD EPYC).", "rev-vdW-DF2 relaxation of a clean slab (8 atoms): 16 s on 16 vCPUs (AMD EPYC).", "rev-vdW-DF2 relaxation of whole layers, with the search for lower states, in the DFT code, 4 runs (9 to 11 atoms): 96 to 349 s each on 8 vCPUs (AMD EPYC, Intel Xeon).", "rev-vdW-DF2 relaxation of whole layers from a shifted start, with no symmetry, in the DFT code, 4 runs (9 to 11 atoms): 53 to 67 s each on 8 vCPUs (AMD EPYC).", "RPBE relaxation of a bulk metal in the DFT code, 2 runs (1 atoms): 7 to 10 s each on 8 vCPUs (AMD EPYC).", "RPBE relaxation of a clean slab (8 atoms): 15 s on 16 vCPUs (AMD EPYC).", "RPBE relaxation of whole layers, with the search for lower states, in the DFT code, 4 runs (9 to 11 atoms): 122 to 345 s each on 8 vCPUs (AMD EPYC).", "RPBE relaxation of whole layers from a shifted start, with no symmetry, in the DFT code, 4 runs (9 to 11 atoms): 34 to 72 s each on 8 vCPUs (AMD EPYC).", "r²SCAN+rVV10 single point of a clean slab, with the search for lower states, in the DFT code (8 atoms): 79 s on 16 vCPUs (AMD EPYC).", "r²SCAN+rVV10 states of a free atom in the DFT code (1 atoms): 68 s on 8 vCPUs (AMD EPYC).", "PBEsol single point of a clean slab, with the search for lower states, in the DFT code (8 atoms): 32 s on 16 vCPUs (AMD EPYC).", "PBEsol states of a free atom in the DFT code (1 atoms): 22 s on 8 vCPUs (AMD EPYC).", "rev-vdW-DF2 single point of a clean slab, with the search for lower states, in the DFT code (8 atoms): 39 s on 16 vCPUs (AMD EPYC).", "rev-vdW-DF2 states of a free atom in the DFT code (1 atoms): 48 s on 8 vCPUs (AMD EPYC).", "RPBE single point of a clean slab, with the search for lower states, in the DFT code (8 atoms): 37 s on 16 vCPUs (AMD EPYC).", "RPBE states of a free atom in the DFT code (1 atoms): 31 s on 8 vCPUs (AMD EPYC)."]}